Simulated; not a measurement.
{"series": "Pairs of N on a site of O with a defect on a site of O in zircon-type HfSiO4, at the charge +2", "what_changes": "the partner", "about": "These values are gathered from the members' own records, and the series may have further members that aren't given here. A pair of members is compared in the methods that have both. The methods disagree on it if two put it in opposite orders, each by more than any stated margin, and it's otherwise too close to tell if one is within that margin. Signs are counted likewise. A percentage is null where the mean size is within the margin. Agreement between methods doesn't show that they're right.", "quantities": [{"quantity": "the relaxation volume with the Fermi level tied to the conduction band's edge, in Å³", "methods_and_checks": ["Plane-wave PAW DFT, from supercells' stresses, with each method on its own lattice. Against measurements, and as a share of their mean size, HSE06 missed the volumes of 12 dopants in Si, Ge, GaAs and diamond by 20% on average, the pressure shifts of 16 levels in Si, Ge, GaAs and InP by 19%, and the traceless dipoles of 6 defects in Si and diamond by 26%, with every clear sign right. Most of those levels' shifts are largely the band's own. No other host was checked, and so no oxide or nitride."], "members": [{"member": "F on a site of O", "note": "In the search this pair lay above its separated parts at every Fermi level, so it isn't bound, and would last only while they can't move.", "HSE06": 11.7, "DD-r²SCAN": 11.0, "r²SCAN": 11.3}, {"member": "a vacancy of O", "HSE06": 12.5, "DD-r²SCAN": 12.3, "r²SCAN": 12.1}], "agreement": {"margin": 0.7, "all methods": {"on_each_member's_sign": {"agree": 2, "disagree": 0}, "on_each_pair's_order": {"agree": 1, "disagree": 0}}, "DD-r²SCAN against HSE06": {"on_each_member's_sign": {"agree": 2, "disagree": 0}, "on_each_pair's_order": {"agree": 1, "disagree": 0}, "mean_difference": -0.45, "mean_absolute_difference_as_percent_of_the_mean_size": 3.7, "mean_absolute_difference_in_changes_between_members_as_percent_of_their_mean_size": 62.5}, "r²SCAN against HSE06": {"on_each_member's_sign": {"agree": 2, "disagree": 0}, "on_each_pair's_order": {"agree": 1, "disagree": 0}, "mean_difference": -0.4, "mean_absolute_difference_as_percent_of_the_mean_size": 3.3, "mean_absolute_difference_in_changes_between_members_as_percent_of_their_mean_size": 0.0}}}]}